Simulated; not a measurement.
{"material": "Pm-3m KMgF₃(110) on I-42d ZnCN₂(110)", "family": "junctions of semiconductors and insulators", "design": {"substrate": "ZnCN2", "film": "KMgF3", "fit": 1}, "method": "One abrupt interface between two stoichiometric slabs in vacuum, at 0 K, with the film strained to the substrate. Indices are on the axes of each space group's standard setting. Each crystal was relaxed beforehand in r²SCAN+rVV10 in VASP. The learned potential PET-MAD ranked its faces and endings, and with D3 chose the arrangement, and but for magnetic metals and some other magnets set the film's thinning and inner displacements and each slab's far face, which DFT holds as they are. r²SCAN+rVV10 in our DFT code (PAW, 480 eV, dipole correction) relaxed up to 6 Å on each side of the interface, and the same atoms of each slab alone, for up to three pairs of endings. The values are those of the pair with the highest work of separation less the cost of its two cuts, which is the potential's less what the bare slabs gain in DFT. Band edges are those of the unstrained bulk crystals in HSE06, plus any spin–orbit shift from r²SCAN in VASP, lined up by the atoms' potentials in each slab's middle, and followed to the interface along any field there.", "check_against_measurements": {"summary": "The valence offsets were compared with published measurements on 103 pairs, whatever face was measured, and the conduction offsets on 40, many of them derived from measured gaps. They were 0.91 and 0.93 eV off (root mean square). Half of the valence offsets were within 0.38 eV, but 19 missed by over 1 eV, and the worst by 3.9 eV. Sorted afterwards, those with a face that is said to be made neutral by a partly filled plane, or with a warning of a field, did no better than predicting no change, and those with a gap of over 6 eV were about 1.2 eV off. The work and the dipole are unchecked. About a fifth of the library was added after this comparison: most of its magnets, ordered alloys and semimetals, every crystal of over 24 atoms, and those with Pr, Nd or a noble gas.", "properties": {"valence offset": {"bar": "missed, with a mean error in a change of 0.92 eV, against a bar of 0.35 and 1.76 for predicting no change", "least_change_taken_as_resolved": "0.95 eV"}, "conduction offset": {"bar": "missed, with a mean error in a change of 0.70 eV, against a bar of 0.35 and 1.42 for predicting no change", "least_change_taken_as_resolved": "0.95 eV"}}}, "known_limit": "Our DFT code often warns that a k-mesh, which is shifted off Γ, lacks the crystal's symmetry. For 107 bulk crystals with that warning, the HSE06 gaps were within 0.1 eV of VASP's. Its effect on the slabs is untested.", "warnings": ["Nothing tests how far the two crystals would react in time, or whether this interface could be grown. Other faces, endings or oxygen contents can give very different values."], "caution": "Some of these results are doubtful; see the notes after them.", "substrate": {"formula": "ZnCN2", "space_group": "I-42d", "lattice_lengths_A": [8.693, 8.693, 5.449], "face": "(110)", "cells_in_the_ending": 1, "outer_planes_before_relaxing": "N, ZnC at 0.5 Å, N₂ at 0.8 Å, ZnC at 1.1 Å", "on_the_relaxed_bare_face": "each element's outermost atom lies at a depth of 0.0 Å for N, 0.3 Å for C and 0.9 Å for Zn", "hse06_gap_eV": 4.92, "r2scan_rvv10_gap_without_spin_orbit_coupling_eV": 3.79, "spin_orbit_coupling_included": true, "bare_ionisation_energy_eV": 7.4, "bare_electron_affinity_eV": 2.48}, "film": {"formula": "KMgF3", "space_group": "Pm-3m", "lattice_lengths_A": [3.95, 3.95, 3.95], "face": "(110)", "cells_in_the_ending": 1, "outer_planes_before_relaxing": "F, KMgF at 1.4 Å, F₂ at 2.8 Å (the cut goes through a plane of F₂, and leaves it partly filled, with F)", "on_the_relaxed_bare_face": "each element's outermost atom lies at a depth of 0.0 Å for F, 1.0 Å for K and 1.3 Å for Mg", "note": "The lattice lengths are the unstrained crystal's, and the bare levels the strained film's.", "hse06_gap_eV": 9.8, "r2scan_rvv10_gap_without_spin_orbit_coupling_eV": 8.41, "spin_orbit_coupling_included": false, "bare_ionisation_energy_eV": 10.35, "bare_electron_affinity_eV": 0.55}, "fit": "3 cells of KMgF₃(110) on 2 of ZnCN₂(110), with [1-10] along [001], in 67.0 Å² and 201 atoms; the film is strained by +3.7% and −2.5% in the plane and −0.1% along its normal", "values": {"valence_offset_eV": -3.9, "conduction_offset_eV": 0.98, "work_of_separation_J_per_m2": 0.62, "shortest_distance_across_A": 2.03, "interface_dipole_eV": -0.95, "alignment": "straddling (type I), with the lower conduction edge in ZnCN₂ and the higher valence edge in ZnCN₂"}, "standard_errors": {}, "definitions": {"valence_offset_eV": "The film's valence edge less the substrate's.", "conduction_offset_eV": "The film's conduction edge less the substrate's.", "work_of_separation_J_per_m2": "The energy to part the interface into two relaxed slabs, with the film still strained.", "shortest_distance_across_A": "The shortest distance between an atom of the substrate and one of the film.", "interface_dipole_eV": "How far joining raises the film's levels against the substrate's, from where a common vacuum level puts them."}, "search": ["the learned potential PET-MAD, with D3's dispersion, relaxed 32 placings, and has a work of separation of 0.55 J/m² for this one", "ZnCN₂ ends, before relaxing and in one cell of its face, in N, ZnC at 0.5 Å, N₂ at 0.8 Å, ZnC at 1.1 Å", "KMgF₃ ends, before relaxing and in one cell of its face, in F, KMgF at 1.4 Å, F₂ at 2.8 Å (the cut goes through a plane of F₂, and leaves it partly filled, with F)"], "other_endings": [], "bonding": "shortest distance across 2.03 Å (F–Zn, the film's atom first); contacts within 1.17 times their covalent radii and 0.7 Å of both atoms' shortest: F–Zn 1.5 per nm² at 2.03 Å, Mg–N 3.0 per nm² at 2.28 Å, K–C 1.5 per nm² at 2.86 Å, K–N 4.5 per nm² at 2.95–3.07 Å", "structure": {"cell_A": [[5.449, 0.0, 0.0], [0.0, 12.293, 0.0], [0.0, 0.0, 50.4]], "symbols": "N C Zn N N Zn C N N C Zn N N Zn C N N C Zn N N Zn C N N C Zn N N Zn C N N C Zn N N Zn C N N C Zn N N Zn C N N C Zn N N Zn C N N C Zn N N Zn C N N C Zn N N Zn C N N C Zn N N Zn C N N C Zn N N Zn C N N C Zn N N Zn C N F K Mg F F F K Mg F F F K Mg F F F K Mg F F F K Mg F F F K Mg F F F K Mg F F F K Mg F F F K Mg F F F K Mg F F F K Mg F F F K Mg F F F K Mg F F F K Mg F F F K Mg F F F K Mg F F F K Mg F F F K Mg F F F K Mg F F F K Mg F F F K Mg F F", "substrate_atoms": 96, "positions_from_the_learned_potential_A": [[3.7, 1.43, 6.76], [4.8, 1.83, 6.99], [0.6, 4.11, 7.58], [0.51, 2.26, 7.2], [4.52, 5.27, 7.51], [2.04, 1.15, 7.64], [3.39, 4.94, 7.87], [2.29, 4.68, 8.3], [2.24, 1.42, 9.69], [3.36, 1.14, 10.09], [2.04, 4.97, 10.29], [4.48, 0.79, 10.44], [0.43, 3.85, 10.54], [0.66, 1.84, 10.78], [4.77, 4.22, 10.9], [3.67, 4.55, 11.3], [0.93, 1.61, 12.77], [2.04, 1.95, 13.15], [3.41, 4.33, 13.29], [3.16, 2.33, 13.49], [1.8, 5.41, 13.64], [4.77, 1.26, 13.84], [0.68, 5.02, 13.98], [5.02, 4.69, 14.36], [5.02, 1.46, 15.84], [0.68, 1.13, 16.23], [4.77, 4.89, 16.36], [1.8, 0.74, 16.56], [3.16, 3.81, 16.72], [3.41, 1.82, 16.92], [2.04, 4.2, 17.05], [0.93, 4.53, 17.44], [3.69, 1.57, 18.87], [4.8, 1.91, 19.26], [0.66, 4.31, 19.46], [0.46, 2.3, 19.6], [4.48, 5.38, 19.81], [2.06, 1.18, 19.87], [3.36, 5.03, 20.16], [2.24, 4.74, 20.55], [2.37, 1.48, 21.84], [3.41, 1.05, 22.29], [1.91, 4.93, 22.6], [4.48, 0.63, 22.71], [0.25, 3.72, 22.56], [0.63, 1.8, 22.65], [4.64, 4.14, 23.03], [3.63, 4.58, 23.55], [0.98, 7.58, 6.76], [2.07, 7.97, 6.99], [3.33, 10.26, 7.58], [3.23, 8.4, 7.2], [1.79, 11.42, 7.51], [4.77, 7.3, 7.64], [0.67, 11.08, 7.87], [5.01, 10.82, 8.3], [4.97, 7.56, 9.69], [0.64, 7.28, 10.09], [4.77, 11.12, 10.29], [1.76, 6.94, 10.44], [3.15, 9.99, 10.54], [3.39, 7.99, 10.78], [2.05, 10.37, 10.9], [0.94, 10.69, 11.3], [3.65, 7.76, 12.77], [4.77, 8.1, 13.15], [0.68, 10.48, 13.29], [0.43, 8.48, 13.49], [4.52, 11.55, 13.64], [2.04, 7.4, 13.84], [3.41, 11.17, 13.98], [2.29, 10.83, 14.36], [2.29, 7.61, 15.84], [3.41, 7.27, 16.23], [2.04, 11.04, 16.36], [4.52, 6.89, 16.56], [0.43, 9.96, 16.72], [0.68, 7.96, 16.92], [4.77, 10.35, 17.05], [3.65, 10.68, 17.44], [0.98, 7.73, 18.89], [2.08, 8.05, 19.3], [3.36, 10.43, 19.42], [3.19, 8.43, 19.66], [1.71, 11.5, 19.65], [4.82, 7.35, 19.98], [0.61, 11.14, 20.04], [4.97, 10.82, 20.48], [5.3, 7.62, 21.92], [0.98, 7.38, 22.32], [5.08, 10.93, 22.53], [2.09, 7.02, 22.68], [3.63, 9.87, 23.46], [3.77, 7.92, 23.06], [2.54, 10.4, 23.08], [1.56, 10.97, 22.74], [0.55, 1.25, 43.64], [1.75, 11.49, 42.63], [4.67, 1.25, 42.34], [4.44, 11.49, 42.42], [3.1, 1.25, 41.21], [0.41, 1.25, 40.87], [4.62, 11.49, 39.59], [1.91, 1.25, 39.64], [1.92, 11.49, 39.63], [0.55, 1.25, 38.22], [3.28, 1.25, 38.22], [1.92, 11.49, 36.83], [4.64, 1.25, 36.83], [4.64, 11.49, 36.83], [3.28, 1.25, 35.43], [0.55, 1.25, 35.43], [4.64, 11.49, 34.04], [1.92, 1.25, 34.04], [1.92, 11.49, 34.04], [0.55, 1.25, 32.64], [3.28, 1.25, 32.64], [1.92, 11.49, 31.24], [4.64, 1.25, 31.24], [4.64, 11.49, 31.24], [3.35, 1.25, 29.78], [0.63, 1.25, 29.91], [4.64, 11.47, 28.5], [1.94, 1.24, 28.46], [1.94, 11.47, 28.43], [0.46, 1.2, 27.25], [3.16, 1.24, 26.88], [1.83, 11.45, 25.67], [4.76, 1.25, 25.75], [4.58, 11.57, 25.68], [0.89, 1.34, 24.6], [0.55, 5.35, 43.64], [1.75, 3.3, 42.63], [4.67, 5.35, 42.34], [4.44, 3.3, 42.42], [3.1, 5.35, 41.21], [0.41, 5.34, 40.87], [4.62, 3.29, 39.59], [1.91, 5.35, 39.64], [1.92, 3.3, 39.63], [0.55, 5.34, 38.22], [3.28, 5.34, 38.22], [1.92, 3.3, 36.83], [4.64, 5.34, 36.83], [4.64, 3.3, 36.83], [3.28, 5.34, 35.43], [0.55, 5.34, 35.43], [4.64, 3.3, 34.04], [1.92, 5.34, 34.04], [1.92, 3.3, 34.04], [0.55, 5.34, 32.64], [3.28, 5.34, 32.64], [1.92, 3.3, 31.24], [4.64, 5.34, 31.24], [4.64, 3.3, 31.24], [3.3, 5.35, 29.78], [0.58, 5.34, 29.87], [4.65, 3.33, 28.49], [1.89, 5.37, 28.41], [1.93, 3.31, 28.41], [0.38, 5.43, 27.14], [3.17, 5.39, 26.86], [1.93, 3.36, 25.7], [4.62, 5.26, 25.51], [4.64, 3.22, 25.77], [0.83, 5.37, 24.58], [0.55, 9.44, 43.64], [1.75, 7.4, 42.63], [4.67, 9.44, 42.34], [4.44, 7.4, 42.42], [3.1, 9.44, 41.21], [0.41, 9.44, 40.87], [4.62, 7.39, 39.59], [1.91, 9.44, 39.64], [1.92, 7.39, 39.63], [0.55, 9.44, 38.22], [3.28, 9.44, 38.22], [1.92, 7.39, 36.83], [4.64, 9.44, 36.83], [4.64, 7.39, 36.83], [3.28, 9.44, 35.43], [0.55, 9.44, 35.43], [4.64, 7.39, 34.04], [1.92, 9.44, 34.04], [1.92, 7.39, 34.04], [0.55, 9.44, 32.64], [3.28, 9.44, 32.64], [1.92, 7.39, 31.24], [4.64, 9.44, 31.24], [4.64, 7.39, 31.24], [3.31, 9.43, 29.78], [0.59, 9.45, 29.88], [4.6, 7.39, 28.48], [1.88, 9.43, 28.42], [1.9, 7.4, 28.44], [0.34, 9.41, 27.18], [3.12, 9.41, 26.85], [1.72, 7.39, 25.71], [4.58, 9.56, 25.56], [4.26, 7.36, 25.09], [0.67, 9.31, 24.59]], "relaxed_positions_A": [[3.7, 1.43, 6.76], [4.8, 1.83, 6.99], [0.6, 4.11, 7.58], [0.51, 2.26, 7.2], [4.52, 5.27, 7.51], [2.04, 1.15, 7.64], [3.39, 4.94, 7.87], [2.29, 4.68, 8.3], [2.24, 1.42, 9.69], [3.36, 1.14, 10.09], [2.04, 4.97, 10.29], [4.48, 0.79, 10.44], [0.43, 3.85, 10.54], [0.66, 1.84, 10.78], [4.77, 4.22, 10.9], [3.67, 4.55, 11.3], [0.93, 1.61, 12.77], [2.04, 1.95, 13.15], [3.41, 4.33, 13.29], [3.16, 2.33, 13.49], [1.8, 5.41, 13.64], [4.77, 1.26, 13.84], [0.68, 5.02, 13.98], [5.02, 4.69, 14.36], [5.02, 1.46, 15.84], [0.68, 1.13, 16.23], [4.77, 4.89, 16.36], [1.8, 0.74, 16.56], [3.16, 3.81, 16.72], [3.41, 1.82, 16.92], [2.04, 4.2, 17.05], [0.93, 4.53, 17.44], [3.69, 1.56, 18.88], [4.8, 1.91, 19.27], [0.65, 4.33, 19.46], [0.45, 2.31, 19.62], [4.47, 5.39, 19.8], [2.06, 1.18, 19.88], [3.35, 5.05, 20.16], [2.24, 4.75, 20.56], [2.37, 1.5, 21.85], [3.41, 1.07, 22.32], [1.9, 4.94, 22.62], [4.47, 0.64, 22.77], [0.23, 3.73, 22.56], [0.63, 1.81, 22.66], [4.62, 4.15, 23.04], [3.62, 4.58, 23.58], [0.98, 7.58, 6.76], [2.07, 7.97, 6.99], [3.33, 10.26, 7.58], [3.23, 8.4, 7.2], [1.79, 11.42, 7.51], [4.77, 7.3, 7.64], [0.67, 11.08, 7.87], [5.01, 10.82, 8.3], [4.97, 7.56, 9.69], [0.64, 7.28, 10.09], [4.77, 11.12, 10.29], [1.76, 6.94, 10.44], [3.15, 9.99, 10.54], [3.39, 7.99, 10.78], [2.05, 10.37, 10.9], [0.94, 10.69, 11.3], [3.65, 7.76, 12.77], [4.77, 8.1, 13.15], [0.68, 10.48, 13.29], [0.43, 8.48, 13.49], [4.52, 11.55, 13.64], [2.04, 7.4, 13.84], [3.41, 11.17, 13.98], [2.29, 10.83, 14.36], [2.29, 7.61, 15.84], [3.41, 7.27, 16.23], [2.04, 11.04, 16.36], [4.52, 6.89, 16.56], [0.43, 9.96, 16.72], [0.68, 7.96, 16.92], [4.77, 10.35, 17.05], [3.65, 10.68, 17.44], [0.98, 7.73, 18.9], [2.08, 8.06, 19.3], [3.35, 10.46, 19.42], [3.19, 8.45, 19.68], [1.7, 11.51, 19.66], [4.82, 7.37, 19.98], [0.6, 11.15, 20.06], [4.95, 10.84, 20.51], [5.3, 7.64, 21.92], [0.98, 7.4, 22.32], [5.09, 10.94, 22.57], [2.09, 7.03, 22.68], [3.64, 9.87, 23.5], [3.77, 7.93, 23.06], [2.55, 10.41, 23.11], [1.58, 10.98, 22.77], [0.55, 1.25, 43.64], [1.75, 11.5, 42.63], [4.67, 1.25, 42.34], [4.44, 11.5, 42.42], [3.1, 1.25, 41.21], [0.41, 1.25, 40.87], [4.62, 11.49, 39.59], [1.91, 1.25, 39.64], [1.92, 11.49, 39.63], [0.55, 1.25, 38.22], [3.28, 1.25, 38.22], [1.92, 11.49, 36.83], [4.64, 1.25, 36.83], [4.64, 11.49, 36.83], [3.28, 1.25, 35.43], [0.55, 1.25, 35.43], [4.64, 11.49, 34.04], [1.92, 1.25, 34.04], [1.92, 11.49, 34.04], [0.55, 1.25, 32.64], [3.28, 1.25, 32.64], [1.92, 11.49, 31.24], [4.64, 1.25, 31.24], [4.64, 11.49, 31.24], [3.35, 1.25, 29.78], [0.63, 1.25, 29.92], [4.64, 11.47, 28.48], [1.94, 1.24, 28.45], [1.94, 11.47, 28.44], [0.45, 1.2, 27.26], [3.17, 1.24, 26.89], [1.84, 11.45, 25.68], [4.77, 1.25, 25.73], [4.6, 11.57, 25.7], [0.91, 1.33, 24.61], [0.55, 5.35, 43.64], [1.75, 3.3, 42.63], [4.67, 5.35, 42.34], [4.44, 3.3, 42.42], [3.1, 5.35, 41.21], [0.41, 5.35, 40.87], [4.62, 3.3, 39.59], [1.91, 5.35, 39.64], [1.92, 3.3, 39.63], [0.55, 5.35, 38.22], [3.28, 5.35, 38.22], [1.92, 3.3, 36.83], [4.64, 5.35, 36.83], [4.64, 3.3, 36.83], [3.28, 5.35, 35.43], [0.55, 5.35, 35.43], [4.64, 3.3, 34.04], [1.92, 5.35, 34.04], [1.92, 3.3, 34.04], [0.55, 5.35, 32.64], [3.28, 5.35, 32.64], [1.92, 3.3, 31.24], [4.64, 5.35, 31.24], [4.64, 3.3, 31.24], [3.3, 5.35, 29.79], [0.59, 5.34, 29.88], [4.65, 3.33, 28.47], [1.89, 5.36, 28.41], [1.93, 3.31, 28.42], [0.38, 5.43, 27.14], [3.18, 5.39, 26.88], [1.94, 3.36, 25.7], [4.63, 5.26, 25.51], [4.66, 3.22, 25.79], [0.86, 5.37, 24.59], [0.55, 9.45, 43.64], [1.75, 7.4, 42.63], [4.67, 9.45, 42.34], [4.44, 7.4, 42.42], [3.1, 9.45, 41.21], [0.41, 9.44, 40.87], [4.62, 7.39, 39.59], [1.91, 9.45, 39.64], [1.92, 7.4, 39.63], [0.55, 9.44, 38.22], [3.28, 9.44, 38.22], [1.92, 7.4, 36.83], [4.64, 9.44, 36.83], [4.64, 7.4, 36.83], [3.28, 9.44, 35.43], [0.55, 9.44, 35.43], [4.64, 7.4, 34.04], [1.92, 9.44, 34.04], [1.92, 7.4, 34.04], [0.55, 9.44, 32.64], [3.28, 9.44, 32.64], [1.92, 7.4, 31.24], [4.64, 9.44, 31.24], [4.64, 7.4, 31.24], [3.31, 9.44, 29.78], [0.59, 9.45, 29.89], [4.6, 7.39, 28.46], [1.88, 9.43, 28.42], [1.9, 7.4, 28.45], [0.34, 9.41, 27.19], [3.12, 9.41, 26.87], [1.73, 7.39, 25.71], [4.58, 9.55, 25.56], [4.28, 7.35, 25.11], [0.69, 9.31, 24.6]], "largest_force_eV_per_A": 0.042}, "notes_on_the_results": {"warnings": ["KMgF₃'s bare levels, and so the dipole, are those of its partly filled plane, and may be far from a real surface's. So may the line-up, where the crystals hardly bond."]}, "run_times": ["structure search with the learned potential PET-MAD and D3 (201 atoms): 760 s on 16 vCPUs (AMD EPYC).", "r²SCAN+rVV10 potentials and edges of a bulk crystal in our DFT code, 2 runs (5 to 16 atoms): 4 to 10 s each on 16 vCPUs (AMD EPYC).", "HSE06 band edges of a bulk crystal in our DFT code, 2 runs (5 to 16 atoms): 8 to 15 s each on 16 vCPUs (AMD EPYC, Intel Xeon).", "r²SCAN+rVV10 relaxation of a slab in our DFT code, 3 runs (96 to 201 atoms): 63 to 874 s each on 16 vCPUs (AMD EPYC, Intel Xeon).", "r²SCAN+rVV10 single point of a slab in our DFT code, 3 runs (96 to 201 atoms): 26 to 298 s each on 16 vCPUs (AMD EPYC, Intel Xeon)."]}